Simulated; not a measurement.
{"film": "amorphous Ga–Zn oxide (Ga:Zn = 5:1)", "defect": "two H in an oxygen vacancy", "series": "Pairs of H in oxygen vacancies in amorphous Ga–Zn oxide (Ga:Zn = 5:1), from site to site", "method": "Plane-wave PAW DFT in our DFT code, at the one k-point (¼, ¼, ¼) and at the film's own fixed lattice. r²SCAN found the structures, with the middle of a smooth cutoff at 330 eV in the searches and then at 540 eV. HSE06, DD-PBE0 and HISS are single points at those structures, at 510 eV. DD-PBE0 has 1/ε∞ = 0.309 of exact exchange, by the film's calculated ε∞, and HISS is a double range-separated hybrid. An even number of electrons was relaxed without spin, and then tested for a lower magnetic state in r²SCAN, but in the hybrids only at saddles with a narrow gap. \"HSE06, relaxed\" is no single point, but has each structure converged again in HSE06. At each charge DFT relaxed starting structures about the site, and for a full shell that stayed there a learned potential proposed more. The lowest form at the site was taken, which needn't be the lowest in the cell. Where hops were searched, it then settled, step by step, into any lower minimum that it reaches with its electrons kept, either over less than 0.2 eV or, if that minimum is no hop away, by a way no higher than its lowest hop. Values are for the settled form unless they say otherwise. At charge 0 only forms with both H on metals were searched, and others may lie lower. At +2, which was searched less widely, the pair is H₂, or one H on metal with a hydroxyl near it. A hop moves an O or H by over 1.5 Å to another site, or changes what an H is bonded to. It keeps any trapped electrons at every minimum and saddle on its way, and in r²SCAN has a barrier back of at least 0.15 eV. Its barrier is r²SCAN's highest saddle over the start, with no zero-point energy or correction for images. Where it has several, those within 0.1 eV of that one were tested too, and some lower ones, as where its prefactor is large. Its rate adds the waiting time over any of them that lengthens the wait by a quarter or more in some method. An untested one may still be the slowest. A rate is along that one way, and counts no time in any minimum but the start. A hop's end may fall further. A single hop may be undone, so these aren't the activation energies of diffusion. Climbing-image nudged elastic bands (NEBs) ran towards the likeliest neighbouring minima. A saddle was sought at each hump, and any that converged was relaxed down both sides, until saddles, or NEBs with no hump, joined the two ends, or a few rounds had run. The lowest hops found are given, with each sort of end in turn. Rates are from harmonic transition-state theory with quantum modes and no thermal expansion, times Skodje and Truhlar's tunnelling factor for a parabolic barrier. A prefactor is one saddle's rate divided by exp(−barrier/kT), so it includes the zero-point energy, which the barrier leaves out. Every method's rate has r²SCAN's prefactor, in which any other mode within 15 cm⁻¹ of zero counts as 15. The modes are the whole cell's, at the lower cutoff. Structures and charges are r²SCAN's. In, Ga and Zn count as bonded to O within 2.65, 2.35 and 2.5 Å, and to H within 2.45, 2.2 and 2.25. A bond to O is broken or made if it passes that by 0.15 Å on both sides. Coordinates are in Å from the O, the vacant site, the H or the middle of two H.", "film's_making": "The film is modelled by 8 cubic, periodic and stoichiometric cells of 174 atoms, with no surface and no hydrogen of their own. A learned potential cooled each from a melt, at 10 K/ps from 1,900 to 700 K, at no pressure. r²SCAN relaxed the cells to zero pressure, though a cube keeps a shear stress of about 1 GPa, and aged them: it put a vacancy (neutral, and +2) or a proton at each O, or a hydride beside each metal atom, relaxed, undid that and relaxed again, and kept any form that was over 0.04 eV lower with no O–O or metal–metal bond. A wider search can still find lower ones. A sputtered or ALD film isn't made so, and its structure may differ.", "known_errors": "At 34 sites r²SCAN's search was repeated with twice the effort and another seed. Of their 50 lowest barriers, 37 stayed within 0.05 eV. The rest moved by a median of 24%, and three several-fold, mostly as the defect began in another form. At the full cutoff and with opposite finite differences, 12 hops' r²SCAN prefactors moved by 0.08 of a decade (root mean square; 20%), but the harmonic approximation itself wasn't tested. Converged again in cells eight times as large, in r²SCAN at the lower cutoff, 61 barriers moved by 0.10 eV (root mean square; 12% of their mean), and most where the defect rearranges the film widely. Nine more had saddles whose filled level lay over r²SCAN's conduction edge or within 0.3 eV of it, and at least four of those ionised. Even with their electrons kept at the defect, the nine fell by 25% on average (17% in HSE06 at those structures), and two by over 75%. At the same structures, 31 r²SCAN barriers differed in VASP by 0.05 eV (root mean square; 6%). Against the RPA at the same structures, 36 barriers of defects with H were on average 12% lower in r²SCAN, and 7 to 8% in HSE06 and DD-PBE0, while HISS's scattered by 12%. For 24 of bare vacancies, the root mean square difference was 5% in HSE06 and DD-PBE0, 10% in r²SCAN and 14% in HISS.", "lab_check": "We found no measured barrier or rate that is known to be this defect's, so these values are unchecked. Models of films' anneals and transistors' drift that were built on like calculations have missed their tests against measurements.", "cell": {"atoms": "Ga60 Zn12 O102", "side_Å": 12.78, "film's_density_g/cm³": 5.2}, "site": "cell 6, site 113 (Ga3), an O that was chosen at random, apart from its cell's others", "charges": [{"charge": "0", "start": {"vacant_O_site_in_the_perfect_film": {"its_metals_(and_how_many_O_each_has)": "Ga at 1.83 Å (4 O), Ga at 1.84 Å (4 O), Ga at 1.92 Å (4 O)", "Bader_charge_e": -1.33, "electron's_potential_energy_over_the_mean_at_O_eV": -0.81}, "hydrogen_is": "two H on metals", "hydrogen": [{"nearest_O_Å": 2.43, "its_metals": "Ga at 1.55 Å (3 O), Ga at 2.17 Å (3 O)", "other_H_Å": 2.132, "Bader_charge_e": -0.43}, {"nearest_O_Å": 2.462, "its_metals": "Ga at 1.62 Å (3 O), Ga at 1.75 Å (4 O)", "other_H_Å": 2.132, "Bader_charge_e": -0.5}]}, "search": "31 relaxations at neighbouring places, 23 NEBs and 33 saddles", "ionising": "It can give electrons to the conduction band, as it becomes one H on metal and a hydroxyl. In r²SCAN the lowest such way found has its top 1.93 eV over the start. That is only an upper bound, and has no rate, since the band lies well over its true edge at this k-point.", "hops": [{"hop": "from two H on metals to H₂", "saddles_on_the_way": 3, "H_moves_Å": [1.58, 1.87], "film's_change": {"furthest_move": "Ga by 0.89 Å", "move_over_0.5_Å": "3 Ga", "bonds_broken": "1 Ga–O and 1 Zn–O", "bonds_made": "2 Ga–O"}, "saddle": {"its_unstable_mode_moves_most": "H", "hydrogen": [{"nearest_O_Å": 2.631, "its_metals": "Ga at 1.73 Å (3 O), Ga at 1.75 Å (3 O)", "other_H_Å": 1.235, "Bader_charge_e": -0.32}, {"nearest_O_Å": 2.351, "its_metals": "Ga at 1.63 Å (4 O)", "other_H_Å": 1.235, "Bader_charge_e": -0.39}], "atoms_within_3.5_Å_of_the_moving_H_xyz": "H 0.00 0.00 0.00; H 0.80 -0.46 0.82; Ga 0.41 1.64 -0.35; Ga -1.62 -0.22 -0.62; O -1.99 -1.64 0.50; O 0.53 2.27 1.39; O 2.49 -1.06 -0.70; Ga 1.57 -1.05 2.13; O -0.16 -2.11 -1.95; Ga 1.41 -1.25 -2.18; O 2.18 1.81 -0.73; O -0.61 2.65 -1.45; Ga -0.66 -2.88 0.94; O 0.04 -0.32 3.10; O -3.04 0.90 -0.13; O 1.20 -2.79 1.29; Ga -0.04 1.47 2.97; O -2.40 -0.53 -2.24; O 1.41 0.45 -3.04", "imaginary_wavenumber_cm⁻¹": 701}, "end": {"hydrogen_is": "H₂", "hydrogen": [{"nearest_O_Å": 2.197, "other_H_Å": 0.744, "Bader_charge_e": -0.1}, {"nearest_O_Å": 1.944, "other_H_Å": 0.744, "Bader_charge_e": 0.06}], "trapped_electrons": {"of_the_highest_filled_level": "Ga with 3 O has 16% (and gains 0.62 e), Ga with 3 O has 16% (and gains 0.61 e)", "closest_of_those_metals": "Ga–Ga at 2.39 Å, against 3.21 in the perfect film"}}, "end_over_the_start_eV": {"r²SCAN": -0.33, "HSE06": -0.39, "DD-PBE0": -0.41, "HISS": -0.48, "HSE06, relaxed": -0.39}, "barrier_eV": {"r²SCAN": 1.03, "HSE06": 1.05, "DD-PBE0": 1.07, "HISS": 1.11, "HSE06, relaxed": 1.05}, "barrier's_range_across_methods": {"eV": 0.08, "percent_of_their_mean": 8}, "zero-point_change_eV": -0.03, "rates": {"100 °C": {"prefactor_THz": 7.8, "log10_of_the_rate_per_second": {"r²SCAN": -1.0, "HSE06": -1.3, "DD-PBE0": -1.6, "HISS": -2.1, "HSE06, relaxed": -1.3}, "range_in_decades": 1.1, "H's_rate_over_D's": 2.4}, "250 °C": {"prefactor_THz": 5.0, "log10_of_the_rate_per_second": {"r²SCAN": 2.8, "HSE06": 2.6, "DD-PBE0": 2.3, "HISS": 2.0, "HSE06, relaxed": 2.6}, "range_in_decades": 0.8, "H's_rate_over_D's": 1.9}, "400 °C": {"prefactor_THz": 4.0, "log10_of_the_rate_per_second": {"r²SCAN": 4.9, "HSE06": 4.8, "DD-PBE0": 4.6, "HISS": 4.3, "HSE06, relaxed": 4.7}, "range_in_decades": 0.6, "H's_rate_over_D's": 1.7}}}, {"hop": "H moves among the metals", "saddles_on_the_way": 1, "H_moves_Å": [4.48, 1.31], "film's_change": {"furthest_move": "O by 1.23 Å", "move_over_0.5_Å": "2 O", "bonds_broken": "1 Ga–O", "bonds_made": "1 Ga–O"}, "saddle": {"its_unstable_mode_moves_most": "H", "hydrogen": [{"nearest_O_Å": 2.274, "its_metals": "Ga at 1.68 Å (4 O), Ga at 1.91 Å (4 O)", "other_H_Å": 2.42, "Bader_charge_e": -0.49}, {"nearest_O_Å": 2.469, "its_metals": "Ga at 1.59 Å (3 O), Ga at 1.95 Å (4 O)", "other_H_Å": 2.42, "Bader_charge_e": -0.45}], "atoms_within_3.5_Å_of_the_moving_H_xyz": "H 0.00 0.00 0.00; Ga -0.81 -0.73 1.28; Ga 0.88 0.94 -1.41; O -0.86 1.31 -1.65; O 1.04 -0.79 2.01; H -0.52 2.29 0.60; O 2.26 0.92 -0.17; O -0.99 -2.27 0.25; O -2.42 0.27 0.92; Ga -2.12 1.61 -0.29; Ga -0.67 -2.44 -1.55; O 1.85 -0.26 -2.55; Ga 2.24 -1.99 1.26; Ga 1.43 0.72 3.00", "imaginary_wavenumber_cm⁻¹": 114}, "end": {"hydrogen_is": "two H on metals", "hydrogen": [{"nearest_O_Å": 2.389, "its_metals": "Ga at 1.63 Å (4 O), Ga at 1.87 Å (4 O)", "other_H_Å": 3.851, "Bader_charge_e": -0.48}, {"nearest_O_Å": 2.427, "its_metals": "Ga at 1.61 Å (3 O), Ga at 1.87 Å (4 O)", "other_H_Å": 3.851, "Bader_charge_e": -0.45}]}, "end_over_the_start_eV": {"r²SCAN": 0.12, "HSE06": 0.14, "DD-PBE0": 0.12, "HISS": 0.12, "HSE06, relaxed": 0.14}, "barrier_eV": {"r²SCAN": 1.17, "HSE06": 1.16, "DD-PBE0": 1.13, "HISS": 1.12, "HSE06, relaxed": 1.16}, "barrier's_range_across_methods": {"eV": 0.05, "percent_of_their_mean": 5}, "zero-point_change_eV": 0.0, "rates": {"100 °C": {"prefactor_THz": 3.8, "log10_of_the_rate_per_second": {"r²SCAN": -3.2, "HSE06": -3.1, "DD-PBE0": -2.7, "HISS": -2.5, "HSE06, relaxed": -3.1}, "range_in_decades": 0.7, "H's_rate_over_D's": 1.4}, "250 °C": {"prefactor_THz": 3.5, "log10_of_the_rate_per_second": {"r²SCAN": 1.3, "HSE06": 1.4, "DD-PBE0": 1.7, "HISS": 1.8, "HSE06, relaxed": 1.4}, "range_in_decades": 0.5, "H's_rate_over_D's": 1.2}, "400 °C": {"prefactor_THz": 3.3, "log10_of_the_rate_per_second": {"r²SCAN": 3.8, "HSE06": 3.9, "DD-PBE0": 4.1, "HISS": 4.2, "HSE06, relaxed": 3.8}, "range_in_decades": 0.4, "H's_rate_over_D's": 1.2}}}, {"hop": "from two H on metals to one H on metal and a hydroxyl", "saddles_on_the_way": 1, "H_moves_Å": [0.55, 2.94], "film's_change": {"furthest_move": "Ga by 0.76 Å", "move_over_0.5_Å": "1 Ga", "bonds_broken": "3 Ga–O", "bonds_made": "1 Zn–O"}, "saddle": {"its_unstable_mode_moves_most": "H", "hydrogen": [{"nearest_O_Å": 2.385, "its_metals": "Ga at 1.58 Å (3 O), Ga at 1.95 Å (3 O)", "other_H_Å": 2.408, "Bader_charge_e": -0.46}, {"nearest_O_Å": 1.46, "its_metals": "Ga at 1.72 Å (3 O), Ga at 2.09 Å (3 O), Ga at 2.15 Å (3 O)", "other_H_Å": 2.408, "Bader_charge_e": -0.04}], "atoms_within_3.5_Å_of_the_moving_H_xyz": "H 0.00 0.00 0.00; O -1.31 -0.54 -0.34; Ga 1.51 -0.83 0.04; Ga -1.44 -0.31 1.49; Ga 0.97 1.39 1.32; H -0.32 0.37 2.36; O 0.66 -2.40 -0.37; O -0.03 2.51 0.27; O 2.13 0.27 -1.41; Ga -0.75 -1.88 -1.63; O -1.12 1.28 -2.43; Zn 0.26 2.38 -1.77; O 0.43 -1.33 -3.06; O -2.84 0.83 1.64; O 2.79 1.63 1.03; O 3.04 -1.23 0.97; O -1.73 -1.93 2.25", "imaginary_wavenumber_cm⁻¹": 1124}, "end": {"hydrogen_is": "one H on metal and a hydroxyl", "hydrogen": [{"nearest_O_Å": 2.414, "its_metals": "Ga at 1.59 Å (3 O)", "other_H_Å": 3.92, "Bader_charge_e": -0.44}, {"nearest_O_Å": 1.048, "next_O_Å": 1.45, "between_those_O_Å": 2.48, "nearest_O's_metals": "Ga at 1.97 Å (3 O), Ga at 1.98 Å (5 O)", "other_H_Å": 3.92, "Bader_charge_e": 0.63}], "trapped_electrons": {"of_the_highest_filled_level": "Ga with 3 O has 18% (and gains 0.67 e), Ga with 3 O has 13% (and gains 0.54 e)", "closest_of_those_metals": "Ga–Ga at 2.47 Å, against 3.06 in the perfect film"}}, "end_over_the_start_eV": {"r²SCAN": -0.85, "HSE06": -0.91, "DD-PBE0": -0.88, "HISS": -0.85, "HSE06, relaxed": -0.92}, "barrier_eV": {"r²SCAN": 1.45, "HSE06": 1.48, "DD-PBE0": 1.52, "HISS": 1.58, "HSE06, relaxed": 1.48}, "barrier's_range_across_methods": {"eV": 0.13, "percent_of_their_mean": 9}, "zero-point_change_eV": -0.04, "rates": {"100 °C": {"prefactor_THz": 43.0, "log10_of_the_rate_per_second": {"r²SCAN": -6.0, "HSE06": -6.3, "DD-PBE0": -6.9, "HISS": -7.7, "HSE06, relaxed": -6.3}, "range_in_decades": 1.7, "H's_rate_over_D's": 3.2}, "250 °C": {"prefactor_THz": 20.0, "log10_of_the_rate_per_second": {"r²SCAN": -0.7, "HSE06": -0.9, "DD-PBE0": -1.3, "HISS": -1.9, "HSE06, relaxed": -0.9}, "range_in_decades": 1.2, "H's_rate_over_D's": 2.1}, "400 °C": {"prefactor_THz": 14.0, "log10_of_the_rate_per_second": {"r²SCAN": 2.3, "HSE06": 2.1, "DD-PBE0": 1.8, "HISS": 1.3, "HSE06, relaxed": 2.1}, "range_in_decades": 1.0, "H's_rate_over_D's": 1.8}}}]}], "note_on_the_runs": "A run of rough relaxations has up to four, with the time of all and the steps of the longest.", "run_times": ["rough r²SCAN relaxations of a search, in our DFT code, 8 runs (175 atoms): 617 to 1,084 s each on 4 vCPUs (AMD EPYC, Intel Xeon).", "rough r²SCAN bands, with their saddles and descents, in our DFT code, 14 runs (175 atoms): 496 to 9,065 s each on 4 vCPUs (AMD EPYC, Intel Xeon).", "rough r²SCAN bands, with their saddles and descents, in our DFT code, 4 runs (175 atoms): 15 to 108 s each on one H100.", "rough r²SCAN bands, with their saddles and descents, in our DFT code, 5 runs (175 atoms): 340 to 1,713 s each on 8 vCPUs (AMD EPYC, Intel Xeon).", "r²SCAN saddle search and single point, in our DFT code, 4 runs (175 atoms): 192 to 556 s each on 8 vCPUs (AMD EPYC, Intel Xeon).", "single points in HSE06, DD-PBE0, HISS, with the search for lower states, in our DFT code, 5 runs (175 atoms): 704 to 2,552 s each on 16 vCPUs (AMD EPYC, Intel Xeon).", "HSE06 saddle search and single point, in our DFT code (175 atoms): 38 s on one H100.", "r²SCAN relaxation and single point, in our DFT code, 3 runs (175 atoms): 222 to 475 s each on 8 vCPUs (AMD EPYC, Intel Xeon).", "single points in HSE06, DD-PBE0, HISS, with the search for lower states, in our DFT code (175 atoms): 40 s on one H100.", "HSE06 relaxation and single point, in our DFT code, 3 runs (175 atoms): 475 to 884 s each on 16 vCPUs (AMD EPYC, Intel Xeon).", "the whole cell's rough r²SCAN force constants, by finite differences, in our DFT code, 4 runs (175 atoms): 3,586 to 6,451 s each on 16 vCPUs (AMD EPYC, Intel Xeon).", "HSE06 saddle search and single point, in our DFT code, 2 runs (175 atoms): 766 to 1,653 s each on 16 vCPUs (AMD EPYC, Intel Xeon)."]}